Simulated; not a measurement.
{"formula": "Mn2CuAl3", "space_group": "P4/mmm", "property": "magnetic ground state among collinear orders", "method": {"name": "r²SCAN", "program": "dft", "known_error": "On metals of V to Ni other than oxides and halides in our tests, it told rightly whether a magnet has a net moment or is an antiferromagnet in 82 of 96, made strong magnets' net moments 14% too large on average, and gave moments to 13 of 22 that have no magnetic order. Its competing phases and elements may have used any of our builds. Put on one zero, their energies agreed within 0.13 meV per atom in nine of ten, but about one magnetic run in fifty ended in another state."}, "notes": ["The moments are spins alone, and a site's is that within a sphere whose radius is about 0.4 of its atom's shortest bond.", "A label such as Al2 counts that element's sites, in the structure's order.", "Plain r²SCAN's moments in the antiferromagnetic metals that we tested were about right where the measured ones are large, but 1 to 2 μB too high where those are about 2 μB or less. Plain r²SCAN also gives moments, small or large, to many metals that have no magnetic order.", "r²SCAN's large moments on Mn made several metals' volumes over 5% too large in our tests."], "caution": "Some of these results are doubtful; see the notes after them.", "values": {"magnetic_order": "antiferromagnetic", "kind_of_order_is_decided_in_this_method": true, "net_moment_μB_per_formula_unit": 0.0, "site_moments_μB": {"Mn": [3.11, -3.11], "Al2": [0.06, -0.06]}, "list_of_orders": [{"order": "the ground state's order (spins opposed in none of the Mn–Mn pairs at 2.77 Å, all at 3.55 Å and all at 6.82 Å)", "energy_meV_per_magnetic_atom": -24}, {"order": "spins opposed in none of the Mn–Mn pairs at 2.77 Å, all at 3.55 Å and none at 6.82 Å", "energy_meV_per_magnetic_atom": -12.0}, {"order": "parallel spins", "energy_meV_per_magnetic_atom": 0}, {"order": "spins opposed in none of the Mn–Mn pairs at 2.77 Å, none at 3.55 Å and all at 6.82 Å", "energy_meV_per_magnetic_atom": 2.6}, {"order": "spins opposed in all of the Mn–Mn pairs at 2.77 Å, none at 3.55 Å and all at 6.82 Å", "energy_meV_per_magnetic_atom": 129}]}, "structure": {"cell": {"a": 2.795, "c": 10.367}, "sites": [["Mn", "2g", 0, 0, 0.3284], ["Cu", "1a", 0, 0, 0], ["Al", "1d", 0.5, 0.5, 0.5], ["Al", "2h", 0.5, 0.5, 0.1598]], "relaxed_in": "r²SCAN", "starting_structure": "a guess, made by putting other elements into another crystal's structure, and relaxing or resizing it with learned potentials"}, "ground_state": {"method": "r²SCAN", "program": "dft", "energy_above_hull_meV_per_atom": 2}, "notes_on_the_results": {"notes": ["By their coarse meshes of k-points, the list's energies can be several meV off.", "Spins are parallel out to 2.80 Å, and opposed in all of the Mn–Mn pairs at 3.56 Å and in none at 3.95 Å. The spins form alternating (001) layers, 3.6 to 6.8 Å apart.", "This is the lowest state found from 13 collinear starts. The list's distances and energies, per Mn, are from rougher runs with fewer k-points, on the structure relaxed from parallel spins. With the two compared states relaxed and with the full k-points, this state lies 28 meV per Mn below parallel spins. The list leaves out further states, from +151 up."]}}